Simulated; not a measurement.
{"formula": "Rb5KAt6", "space_group": "C2/m", "property": "Bader charges", "method": {"name": "r²SCAN+rVV10, with Bader's analysis of the density", "program": "our DFT code", "known_error": "In our tests on over 100 crystals, our DFT code's and VASP's mean charges of an element differed by 0.01 e in the median, and by about 0.3 e at most, in perchlorates, where our DFT code's match a calculation with all the electrons."}, "notes": ["A Bader charge is not an oxidation state: in a salt it's usually smaller, and in an alloy it also counts how the atoms share the space.", "Our own script averages the atoms' charges, and gives any maximum of the density on a bond between two like atoms of a non-metal or metalloid to those atoms.", "The values leave out spin–orbit coupling.", "The remaining notes are on the crystal's structure and ground state.", "Nearly all the compounds of At from which the hull is built are copies of like elements' compounds, so a missing competing phase is likelier than usual.", "Spin–orbit coupling, left out unless a result names it, is strong in At. In our r²SCAN tests it raised four astatides' formation energies by 0.2 eV per At atom, lowered KAtF₄'s by as much, and narrowed the astatides' gaps by up to 0.9 eV.", "The gap in r²SCAN+rVV10 is typically 20 to 30% too narrow, by our tests.", "With spin–orbit coupling a gap in r²SCAN+rVV10 is usually too narrow, so it needn't be nearer the real one than the gap without."], "structure": {"cell": {"a": 9.094, "b": 15.749, "c": 9.087, "beta": 109.5}, "sites": [["Rb", "2a", 0, 0, 0], ["Rb", "4g", 0, 0.3309, 0], ["Rb", "4h", 0, 0.1659, 0.5], ["K", "2d", 0, 0.5, 0.5], ["At", "4i", 0.2563, 0, 0.7476], ["At", "8j", 0.2449, 0.3366, 0.7453]], "relaxed_in": "r²SCAN+rVV10", "starting_structure": "a guess, made by putting other elements into another crystal's structure, with its cell estimated from like compounds, by learned potentials and a fit to DFT's volumes"}, "values": {"mean_charges_e": {"Rb": 0.81, "K": 0.82, "At": -0.81}, "mean_basin_volumes_Å3": {"Rb": 31.2, "K": 24.2, "At": 71.0}}, "ground_state": {"method": "r²SCAN+rVV10", "program": "our DFT code", "energy_above_hull_meV_per_atom": 2, "magnetic_order": "none"}, "run_times": {"this_property": ["Our DFT code, r²SCAN+rVV10 single point with Bader charges (12 atoms, 4×4×4 k-mesh): 37 s on 16 vCPUs (Intel Xeon)."]}}